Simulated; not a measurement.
{"series": "Paramagnetic pairs with B on a site of Si in orthorhombic Si₂N₂O, at the charge +1", "what_changes": "its partner (a small v is a vacancy)", "about": "These values are gathered from the members' own records, and the series may have further members that aren't given here. A pair of members is compared in the methods that have both. The methods disagree on it if two put it in opposite orders, each by more than any stated margin, and it's otherwise too close to tell if one is within that margin. Signs are counted likewise. A percentage is null where the mean size is within the margin. Agreement between methods doesn't show that they're right.", "quantities": [{"quantity": "the principal hyperfine coupling of ¹⁴N, for the shell and along the axis where it's largest in HSE06, in MHz", "methods_and_checks": ["These are calculated by DFT in VASP, in HSE06, a dielectric-dependent PBE0, r²SCAN and PBEsol, all at HSE06's static structure, with no spin–orbit coupling. Even in the hybrids, a small isotropic part can be off by tens of per cent or more for that reason, as each record's tests on radicals show. Each cell has one k-point. For the same spin density a coupling goes as 1/S. Against measured couplings, HSE06's median error in size was 7% for nuclei other than transition-metal guests' own, which passed our check, and 39% for those, which missed it: d³ and d⁵ ions were too small, and the d⁷ and d⁸ ions of Co, Ni and Cu too large."], "members": [{"member": "Al_Si, S = 3/2", "HSE06": 35.5, "DD-PBE0": 36.7, "r²SCAN": 41.7, "PBEsol": 26.9}, {"member": "H_i, S = 1/2", "HSE06": 103.0, "DD-PBE0": 110.0, "r²SCAN": 108.0, "PBEsol": 57.4}, {"member": "N_O, S = 1/2", "HSE06": 106.0, "DD-PBE0": 108.0, "r²SCAN": 133.0, "PBEsol": 87.9}, {"member": "O_N, S = 1/2", "HSE06": 109.0, "DD-PBE0": 115.0, "r²SCAN": 112.0, "PBEsol": 55.0}, {"member": "P_Si, S = 1/2", "note": "perhaps not the lowest state", "HSE06": 109.0, "DD-PBE0": 114.0, "r²SCAN": 120.0, "PBEsol": 64.5}], "agreement": {"margin": 1.0, "all methods": {"on_each_member's_sign": {"agree": 5, "disagree": 0}, "on_each_pair's_order": {"agree": 5, "disagree": 4, "too_close_to_tell": 1}}, "DD-PBE0 against HSE06": {"on_each_member's_sign": {"agree": 5, "disagree": 0}, "on_each_pair's_order": {"agree": 8, "disagree": 1, "too_close_to_tell": 1}, "mean_difference": 4.24, "mean_absolute_difference_as_percent_of_the_mean_size": 4.6, "mean_absolute_difference_in_changes_between_members_as_percent_of_their_mean_size": 10.2}, "r²SCAN against HSE06": {"on_each_member's_sign": {"agree": 5, "disagree": 0}, "on_each_pair's_order": {"agree": 7, "disagree": 2, "too_close_to_tell": 1}, "mean_difference": 10.4, "mean_absolute_difference_as_percent_of_the_mean_size": 11.3, "mean_absolute_difference_in_changes_between_members_as_percent_of_their_mean_size": 35.3}, "PBEsol against HSE06": {"on_each_member's_sign": {"agree": 5, "disagree": 0}, "on_each_pair's_order": {"agree": 6, "disagree": 3, "too_close_to_tell": 1}, "mean_difference": -34.2, "mean_absolute_difference_as_percent_of_the_mean_size": 36.9, "mean_absolute_difference_in_changes_between_members_as_percent_of_their_mean_size": 77.3}}}, {"quantity": "the principal hyperfine coupling of ¹⁷O, for the shell and along the axis where it's largest in HSE06, in MHz", "methods_and_checks": ["These are calculated by DFT in VASP, in HSE06, a dielectric-dependent PBE0, r²SCAN and PBEsol, all at HSE06's static structure, with no spin–orbit coupling. Even in the hybrids, a small isotropic part can be off by tens of per cent or more for that reason, as each record's tests on radicals show. Each cell has one k-point. For the same spin density a coupling goes as 1/S. Against measured couplings, HSE06's median error in size was 7% for nuclei other than transition-metal guests' own, which passed our check, and 39% for those, which missed it: d³ and d⁵ ions were too small, and the d⁷ and d⁸ ions of Co, Ni and Cu too large."], "members": [{"member": "Al_Si, S = 3/2", "HSE06": -7.49, "DD-PBE0": -7.52, "r²SCAN": -7.99, "PBEsol": -6.67}, {"member": "H_i, S = 1/2", "HSE06": -32.0, "DD-PBE0": -32.3, "r²SCAN": -34.4, "PBEsol": -28.9}, {"member": "N_O, S = 1/2", "HSE06": -3.09, "DD-PBE0": -3.02, "r²SCAN": -3.86, "PBEsol": -3.63}, {"member": "O_N, S = 1/2", "HSE06": -20.7, "DD-PBE0": -20.4, "r²SCAN": -22.4, "PBEsol": -15.8}, {"member": "P_Si, S = 1/2", "note": "perhaps not the lowest state", "HSE06": -27.6, "DD-PBE0": -27.3, "r²SCAN": -31.8, "PBEsol": -25.9}], "agreement": {"margin": 1.0, "all methods": {"on_each_member's_sign": {"agree": 5, "disagree": 0}, "on_each_pair's_order": {"agree": 10, "disagree": 0}}, "DD-PBE0 against HSE06": {"on_each_member's_sign": {"agree": 5, "disagree": 0}, "on_each_pair's_order": {"agree": 10, "disagree": 0}, "mean_difference": 0.068, "mean_absolute_difference_as_percent_of_the_mean_size": 1.1, "mean_absolute_difference_in_changes_between_members_as_percent_of_their_mean_size": 2.0}, "r²SCAN against HSE06": {"on_each_member's_sign": {"agree": 5, "disagree": 0}, "on_each_pair's_order": {"agree": 10, "disagree": 0}, "mean_difference": -1.91, "mean_absolute_difference_as_percent_of_the_mean_size": 10.5, "mean_absolute_difference_in_changes_between_members_as_percent_of_their_mean_size": 11.6}, "PBEsol against HSE06": {"on_each_member's_sign": {"agree": 5, "disagree": 0}, "on_each_pair's_order": {"agree": 10, "disagree": 0}, "mean_difference": 2.0, "mean_absolute_difference_as_percent_of_the_mean_size": 12.2, "mean_absolute_difference_in_changes_between_members_as_percent_of_their_mean_size": 16.9}}}, {"quantity": "the principal hyperfine coupling of ²⁹Si, for the shell and along the axis where it's largest in HSE06, in MHz", "methods_and_checks": ["These are calculated by DFT in VASP, in HSE06, a dielectric-dependent PBE0, r²SCAN and PBEsol, all at HSE06's static structure, with no spin–orbit coupling. Even in the hybrids, a small isotropic part can be off by tens of per cent or more for that reason, as each record's tests on radicals show. Each cell has one k-point. For the same spin density a coupling goes as 1/S. Against measured couplings, HSE06's median error in size was 7% for nuclei other than transition-metal guests' own, which passed our check, and 39% for those, which missed it: d³ and d⁵ ions were too small, and the d⁷ and d⁸ ions of Co, Ni and Cu too large."], "members": [{"member": "Al_Si, S = 3/2", "HSE06": 10.1, "DD-PBE0": 10.4, "r²SCAN": 10.7, "PBEsol": 8.56}, {"member": "H_i, S = 1/2", "HSE06": 26.6, "DD-PBE0": 28.3, "r²SCAN": 24.0, "PBEsol": 15.8}, {"member": "N_O, S = 1/2", "HSE06": -55.9, "DD-PBE0": -55.6, "r²SCAN": -57.7, "PBEsol": -56.4}, {"member": "O_N, S = 1/2", "HSE06": 25.2, "DD-PBE0": 26.4, "r²SCAN": 22.8, "PBEsol": 14.9}, {"member": "P_Si, S = 1/2", "note": "perhaps not the lowest state", "HSE06": 28.2, "DD-PBE0": 29.5, "r²SCAN": 27.4, "PBEsol": 19.6}], "agreement": {"margin": 1.0, "all methods": {"on_each_member's_sign": {"agree": 5, "disagree": 0}, "on_each_pair's_order": {"agree": 9, "disagree": 0, "too_close_to_tell": 1}}, "DD-PBE0 against HSE06": {"on_each_member's_sign": {"agree": 5, "disagree": 0}, "on_each_pair's_order": {"agree": 10, "disagree": 0}, "mean_difference": 0.96, "mean_absolute_difference_as_percent_of_the_mean_size": 3.3, "mean_absolute_difference_in_changes_between_members_as_percent_of_their_mean_size": 2.1}, "r²SCAN against HSE06": {"on_each_member's_sign": {"agree": 5, "disagree": 0}, "on_each_pair's_order": {"agree": 10, "disagree": 0}, "mean_difference": -1.4, "mean_absolute_difference_as_percent_of_the_mean_size": 5.6, "mean_absolute_difference_in_changes_between_members_as_percent_of_their_mean_size": 4.3}, "PBEsol against HSE06": {"on_each_member's_sign": {"agree": 5, "disagree": 0}, "on_each_pair's_order": {"agree": 9, "disagree": 0, "too_close_to_tell": 1}, "mean_difference": -6.35, "mean_absolute_difference_as_percent_of_the_mean_size": 21.7, "mean_absolute_difference_in_changes_between_members_as_percent_of_their_mean_size": 15.9}}}]}